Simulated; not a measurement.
{"formula": "Pd2AgGe4", "space_group": "R-3m", "property": "Bader charges", "method": {"name": "r²SCAN, with Bader's analysis of the density", "program": "our DFT code", "known_error": "In our tests on over 100 crystals, our DFT code's and VASP's mean charges of an element differed by 0.01 e in the median, and by about 0.3 e at most, in perchlorates, where our DFT code's match a calculation with all the electrons."}, "notes": ["Sites are numbered by element in the order of the structure's list, and are given only where an element's atoms differ by 0.05 e or more.", "A Bader charge is not an oxidation state: in a salt it's usually smaller, and in an alloy it also counts how the atoms share the space.", "Our own script averages the atoms' charges, and gives any maximum of the density on a bond between two like atoms of a non-metal or metalloid to those atoms.", "Electrons between the atoms, as in an electride, count as an atom's unless the density has a maximum there."], "values": {"mean_charges_e": {"Pd": -0.56, "Ag": -0.05, "Ge": 0.29}, "charges_of_unlike_sites_e": {"Ge1": 0.35, "Ge2": 0.23}, "mean_basin_volumes_Å3": {"Pd": 18.2, "Ag": 19.7, "Ge": 18.0}}, "structure": {"cell": {"a": 4.05, "c": 27.055}, "sites": [["Pd", "6c", 0, 0, 0.1014], ["Ag", "3a", 0, 0, 0], ["Ge", "6c", 0, 0, 0.197], ["Ge", "6c", 0, 0, 0.3899]], "relaxed_in": "r²SCAN", "starting_structure": "a guess, made by putting other elements into a known structure and scaling its cell"}, "ground_state": {"method": "r²SCAN", "program": "our DFT code", "energy_above_hull_meV_per_atom": 176, "magnetic_order": "none"}, "run_times": {"this_property": ["Our DFT code, r²SCAN single point with Bader charges (7 atoms, 784 k-points): 20 s on 4 vCPUs (AMD EPYC)."]}}